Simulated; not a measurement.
{"material": "Pnma SrCaSi(001) on C2/c Nb₂O₅(100)", "family": "junctions of semiconductors and insulators", "design": {"substrate": "Nb2O5", "film": "SrCaSi", "fit": 1}, "method": "One abrupt interface between two stoichiometric slabs in vacuum, at 0 K, with the film strained to the substrate. Indices are on the axes of each space group's standard setting. Each crystal was relaxed beforehand in r²SCAN+rVV10 in VASP. The learned potential PET-MAD ranked its faces and endings, and with D3 chose the arrangement, and but for magnetic metals and some other magnets set the film's thinning and inner displacements and each slab's far face, which DFT holds as they are. r²SCAN+rVV10 in our DFT code (PAW, 480 eV, dipole correction) relaxed up to 6 Å on each side of the interface, and the same atoms of each slab alone, for up to three pairs of endings. The values are those of the pair with the highest work of separation less the cost of its two cuts, which is the potential's less what the bare slabs gain in DFT. Band edges are those of the unstrained bulk crystals in HSE06, plus any spin–orbit shift from r²SCAN in VASP, lined up by the atoms' potentials in each slab's middle, and followed to the interface along any field there.", "check_against_measurements": {"summary": "The valence offsets were compared with published measurements on 103 pairs, whatever face was measured, and the conduction offsets on 40, many of them derived from measured gaps. They were 0.91 and 0.93 eV off (root mean square). Half of the valence offsets were within 0.38 eV, but 19 missed by over 1 eV, and the worst by 3.9 eV. Sorted afterwards, those with a face that is said to be made neutral by a partly filled plane, or with a warning of a field, did no better than predicting no change, and those with a gap of over 6 eV were about 1.2 eV off. The work and the dipole are unchecked. About a fifth of the library was added after this comparison: most of its magnets, ordered alloys and semimetals, every crystal of over 24 atoms, and those with Pr, Nd or a noble gas.", "properties": {"valence offset": {"bar": "missed, with a mean error in a change of 0.92 eV, against a bar of 0.35 and 1.76 for predicting no change", "least_change_taken_as_resolved": "0.95 eV"}, "conduction offset": {"bar": "missed, with a mean error in a change of 0.70 eV, against a bar of 0.35 and 1.42 for predicting no change", "least_change_taken_as_resolved": "0.95 eV"}}}, "known_limit": "Our DFT code often warns that a k-mesh, which is shifted off Γ, lacks the crystal's symmetry. For 107 bulk crystals with that warning, the HSE06 gaps were within 0.1 eV of VASP's. Its effect on the slabs is untested.", "warnings": ["Nothing tests how far the two crystals would react in time, or whether this interface could be grown. Other faces, endings or oxygen contents can give very different values."], "caution": "Some of these results are doubtful; see the notes after them.", "substrate": {"formula": "Nb2O5", "space_group": "C2/c", "lattice_lengths_A": [12.77, 4.868, 5.545], "face": "(100)", "cells_in_the_ending": 1, "outer_planes_before_relaxing": "O₂, Nb₂ at 0.8 Å, O₂ at 1.2 Å, O₂ at 2.5 Å", "on_the_relaxed_bare_face": "each element's outermost atom lies at a depth of 0.0 Å for O and 0.8 Å for Nb", "hse06_gap_eV": 4.11, "r2scan_rvv10_gap_without_spin_orbit_coupling_eV": 3.09, "spin_orbit_coupling_included": true, "bare_ionisation_energy_eV": 8.82, "bare_electron_affinity_eV": 4.72}, "film": {"formula": "SrCaSi", "space_group": "Pnma", "lattice_lengths_A": [8.066, 4.911, 9.105], "face": "(001)", "cells_in_the_ending": 1, "outer_planes_before_relaxing": "Sr, CaSi at 0.8 Å, CaSi at 2.5 Å", "on_the_relaxed_bare_face": "each element's outermost atom lies at a depth of 0.0 Å for Sr, 0.8 Å for Si and 0.8 Å for Ca", "note": "The lattice lengths are the unstrained crystal's, and the bare levels the strained film's.", "hse06_gap_eV": 0.84, "r2scan_rvv10_gap_without_spin_orbit_coupling_eV": 0.67, "spin_orbit_coupling_included": true, "bare_ionisation_energy_eV": 2.81, "bare_electron_affinity_eV": 1.97}, "fit": "2 cells of SrCaSi(001) on 3 of Nb₂O₅(100), with [010] along [010], in 81.0 Å² and 186 atoms; the film is strained by +3.1% and −0.9% in the plane and −0.5% along its normal", "values": {"valence_offset_eV": 3.56, "conduction_offset_eV": 0.29, "work_of_separation_J_per_m2": 1.56, "shortest_distance_across_A": 2.29, "interface_dipole_eV": -2.45, "alignment": "staggered (type II), with the lower conduction edge in Nb₂O₅ and the higher valence edge in SrCaSi"}, "standard_errors": {}, "definitions": {"valence_offset_eV": "The film's valence edge less the substrate's.", "conduction_offset_eV": "The film's conduction edge less the substrate's.", "work_of_separation_J_per_m2": "The energy to part the interface into two relaxed slabs, with the film still strained.", "shortest_distance_across_A": "The shortest distance between an atom of the substrate and one of the film.", "interface_dipole_eV": "How far joining raises the film's levels against the substrate's, from where a common vacuum level puts them."}, "search": ["the learned potential PET-MAD, with D3's dispersion, relaxed 32 placings, and has a work of separation of 1.60 J/m² for this one", "Nb₂O₅ ends, before relaxing and in one cell of its face, in O₂, Nb₂ at 0.8 Å, O₂ at 1.2 Å, O₂ at 2.5 Å", "SrCaSi ends, before relaxing and in one cell of its face, in Sr, CaSi at 0.8 Å, CaSi at 2.5 Å"], "other_endings": [], "bonding": "shortest distance across 2.29 Å (Ca–O, the film's atom first); contacts within 1.17 times their covalent radii and 0.7 Å of both atoms' shortest: Ca–O 9.9 per nm² at 2.29–2.52 Å, Sr–O 7.4 per nm² at 2.41–2.50 Å, Si–Nb 2.5 per nm² at 2.50–2.51 Å", "structure": {"cell_A": [[4.868, 0.0, 0.0], [0.0, 16.634, 0.0], [0.0, 0.0, 53.76]], "symbols": "O O Nb Nb O O O O O O Nb Nb O O O O Nb Nb O O O O O O Nb Nb O O O O Nb Nb O O O O O O Nb Nb O O O O Nb Nb O O O O O O Nb Nb O O O O Nb Nb O O O O O O Nb Nb O O O O Nb Nb O O O O O O Nb Nb O O O O Nb Nb O O O O O O Nb Nb O O O O Nb Nb O O O O O O Nb Nb O O O O Nb Nb O O O O O O Nb Nb O O Sr Si Ca Ca Si Sr Sr Si Ca Ca Si Sr Sr Si Ca Ca Si Sr Sr Si Ca Ca Si Sr Sr Si Ca Ca Si Sr Sr Si Ca Ca Si Sr Sr Si Ca Ca Si Sr Sr Si Ca Ca Si Sr Sr Si Ca Ca Si Sr Sr Si Ca Ca Si Sr", "substrate_atoms": 126, "positions_from_the_learned_potential_A": [[0.14, 5.12, 6.92], [4.73, 2.35, 6.92], [1.08, 3.54, 7.72], [3.78, 0.77, 7.72], [2.33, 2.12, 7.7], [2.54, 4.9, 7.7], [4.35, 0.87, 9.51], [0.51, 3.64, 9.51], [2.71, 2.78, 10.84], [2.15, 5.55, 10.84], [3.68, 1.32, 11.25], [1.18, 4.09, 11.25], [4.52, 4.97, 12.05], [0.35, 2.2, 12.05], [2.79, 1.14, 13.14], [2.08, 3.91, 13.14], [3.61, 4.81, 13.96], [1.26, 2.03, 13.96], [4.59, 3.34, 14.34], [0.28, 0.57, 14.34], [1.95, 2.5, 15.68], [2.92, 5.27, 15.68], [0.28, 4.43, 17.02], [4.59, 1.66, 17.02], [1.26, 2.97, 17.4], [3.61, 0.19, 17.4], [2.08, 1.09, 18.22], [2.79, 3.86, 18.22], [0.35, 2.79, 19.3], [4.51, 0.01, 19.37], [1.21, 0.89, 20.01], [3.65, 3.7, 20.04], [2.19, 4.99, 20.57], [2.73, 2.24, 20.57], [4.45, 4.13, 21.82], [0.51, 1.49, 21.77], [2.72, 0.22, 23.19], [2.84, 2.79, 24.2], [3.92, 4.28, 23.54], [1.35, 1.45, 23.38], [0.45, 2.98, 24.33], [4.83, 5.54, 24.74], [0.14, 10.67, 6.92], [4.73, 7.89, 6.92], [1.08, 9.08, 7.72], [3.78, 6.31, 7.72], [2.33, 7.67, 7.7], [2.54, 10.44, 7.7], [4.35, 6.41, 9.51], [0.51, 9.19, 9.51], [2.71, 8.32, 10.84], [2.15, 11.09, 10.84], [3.68, 6.86, 11.25], [1.18, 9.64, 11.25], [4.52, 10.52, 12.05], [0.35, 7.74, 12.05], [2.79, 6.69, 13.14], [2.08, 9.46, 13.14], [3.61, 10.35, 13.96], [1.26, 7.58, 13.96], [4.59, 8.89, 14.34], [0.28, 6.12, 14.34], [1.95, 8.04, 15.68], [2.92, 10.82, 15.68], [0.28, 9.97, 17.02], [4.59, 7.2, 17.02], [1.26, 8.51, 17.4], [3.61, 5.74, 17.4], [2.08, 6.63, 18.22], [2.79, 9.4, 18.22], [0.36, 8.33, 19.36], [4.53, 5.57, 19.36], [1.15, 6.45, 20.27], [3.66, 9.2, 20.01], [2.14, 10.55, 20.57], [2.71, 7.77, 20.53], [4.35, 9.81, 21.77], [0.57, 6.75, 22.03], [2.43, 5.45, 23.65], [2.15, 8.52, 23.19], [3.52, 9.77, 23.38], [1.18, 7.05, 23.98], [4.61, 8.51, 24.23], [4.41, 11.29, 24.33], [0.14, 16.21, 6.92], [4.73, 13.44, 6.92], [1.08, 14.63, 7.72], [3.78, 11.86, 7.72], [2.33, 13.21, 7.7], [2.54, 15.99, 7.7], [4.35, 11.96, 9.51], [0.51, 14.73, 9.51], [2.71, 13.87, 10.84], [2.15, 0.01, 10.84], [3.68, 12.41, 11.25], [1.18, 15.18, 11.25], [4.52, 16.06, 12.05], [0.35, 13.29, 12.05], [2.79, 12.23, 13.14], [2.08, 15.0, 13.14], [3.61, 15.89, 13.96], [1.26, 13.12, 13.96], [4.59, 14.43, 14.34], [0.28, 11.66, 14.34], [1.95, 13.59, 15.68], [2.92, 16.36, 15.68], [0.28, 15.52, 17.02], [4.59, 12.75, 17.02], [1.26, 14.06, 17.4], [3.61, 11.28, 17.4], [2.08, 12.18, 18.22], [2.79, 14.95, 18.22], [0.34, 13.89, 19.36], [4.52, 11.11, 19.3], [1.22, 12.02, 20.04], [3.72, 14.77, 20.28], [2.15, 16.08, 20.54], [2.68, 13.3, 20.57], [4.3, 15.06, 22.04], [0.42, 12.45, 21.82], [2.02, 11.11, 24.18], [2.42, 13.77, 23.66], [3.67, 15.37, 23.99], [0.94, 12.59, 23.55], [0.03, 13.85, 24.75], [0.26, 0.19, 24.23], [2.44, 1.58, 46.84], [0.0, 3.39, 46.06], [0.0, 14.72, 46.05], [2.44, 4.25, 44.61], [2.44, 15.68, 44.45], [0.01, 1.37, 43.68], [0.01, 13.86, 42.39], [2.44, 3.16, 41.75], [2.44, 0.01, 41.43], [0.01, 2.46, 40.11], [0.0, 15.95, 39.79], [2.44, 5.22, 39.16], [2.44, 1.06, 37.86], [0.01, 3.47, 37.22], [0.01, 14.94, 36.91], [2.44, 4.17, 35.58], [2.44, 15.63, 35.26], [0.01, 1.41, 34.63], [0.01, 13.89, 33.32], [2.44, 3.16, 32.69], [2.44, 0.01, 32.37], [0.01, 2.46, 31.05], [0.0, 15.95, 30.73], [2.36, 5.22, 29.88], [2.33, 1.0, 28.92], [4.83, 3.51, 28.29], [0.22, 14.62, 27.24], [1.68, 4.3, 25.7], [2.63, 15.75, 26.32], [4.21, 1.6, 25.95], [2.44, 9.9, 46.84], [0.0, 11.71, 46.06], [0.0, 6.4, 46.05], [2.44, 12.57, 44.61], [2.44, 7.37, 44.45], [0.01, 9.69, 43.68], [0.01, 5.54, 42.39], [2.44, 11.47, 41.75], [2.44, 8.33, 41.43], [0.01, 10.78, 40.11], [0.0, 7.64, 39.79], [2.44, 13.54, 39.16], [2.44, 9.38, 37.86], [0.01, 11.79, 37.22], [0.01, 6.62, 36.91], [2.44, 12.49, 35.58], [2.44, 7.31, 35.26], [0.01, 9.73, 34.63], [0.01, 5.57, 33.32], [2.44, 11.47, 32.69], [2.44, 8.33, 32.37], [0.01, 10.78, 31.05], [0.0, 7.64, 30.73], [2.53, 13.56, 29.86], [2.55, 9.33, 28.91], [0.05, 11.83, 28.28], [4.68, 6.34, 27.32], [3.18, 12.6, 25.71], [2.26, 7.43, 26.3], [0.66, 9.91, 25.95]], "relaxed_positions_A": [[0.14, 5.12, 6.92], [4.73, 2.35, 6.92], [1.08, 3.54, 7.72], [3.78, 0.77, 7.72], [2.33, 2.12, 7.7], [2.54, 4.9, 7.7], [4.35, 0.87, 9.51], [0.51, 3.64, 9.51], [2.71, 2.78, 10.84], [2.15, 5.55, 10.84], [3.68, 1.32, 11.25], [1.18, 4.09, 11.25], [4.52, 4.97, 12.05], [0.35, 2.2, 12.05], [2.79, 1.14, 13.14], [2.08, 3.91, 13.14], [3.61, 4.81, 13.96], [1.26, 2.03, 13.96], [4.59, 3.34, 14.34], [0.28, 0.57, 14.34], [1.95, 2.5, 15.68], [2.92, 5.27, 15.68], [0.28, 4.43, 17.02], [4.59, 1.66, 17.02], [1.26, 2.97, 17.4], [3.61, 0.19, 17.4], [2.08, 1.09, 18.22], [2.79, 3.86, 18.22], [0.35, 2.8, 19.28], [4.51, 0.02, 19.34], [1.19, 0.91, 20.04], [3.65, 3.73, 20.07], [2.18, 4.99, 20.57], [2.72, 2.24, 20.54], [4.43, 4.15, 21.81], [0.5, 1.48, 21.78], [2.68, 0.22, 23.28], [2.74, 2.82, 24.19], [3.87, 4.3, 23.56], [1.31, 1.46, 23.43], [0.34, 2.99, 24.35], [4.78, 5.56, 24.68], [0.14, 10.67, 6.92], [4.73, 7.89, 6.92], [1.08, 9.08, 7.72], [3.78, 6.31, 7.72], [2.33, 7.67, 7.7], [2.54, 10.44, 7.7], [4.35, 6.41, 9.51], [0.51, 9.19, 9.51], [2.71, 8.32, 10.84], [2.15, 11.09, 10.84], [3.68, 6.86, 11.25], [1.18, 9.64, 11.25], [4.52, 10.52, 12.05], [0.35, 7.74, 12.05], [2.79, 6.69, 13.14], [2.08, 9.46, 13.14], [3.61, 10.35, 13.96], [1.26, 7.58, 13.96], [4.59, 8.89, 14.34], [0.28, 6.12, 14.34], [1.95, 8.04, 15.68], [2.92, 10.82, 15.68], [0.28, 9.97, 17.02], [4.59, 7.2, 17.02], [1.26, 8.51, 17.4], [3.61, 5.74, 17.4], [2.08, 6.63, 18.22], [2.79, 9.4, 18.22], [0.36, 8.34, 19.34], [4.52, 5.57, 19.33], [1.13, 6.48, 20.28], [3.68, 9.23, 20.04], [2.15, 10.56, 20.54], [2.72, 7.79, 20.52], [4.37, 9.8, 21.78], [0.54, 6.81, 21.97], [2.37, 5.45, 23.66], [2.19, 8.54, 23.28], [3.55, 9.77, 23.43], [1.19, 7.05, 24.11], [4.64, 8.55, 24.32], [4.53, 11.3, 24.34], [0.14, 16.21, 6.92], [4.73, 13.44, 6.92], [1.08, 14.63, 7.72], [3.78, 11.86, 7.72], [2.33, 13.21, 7.7], [2.54, 15.99, 7.7], [4.35, 11.96, 9.51], [0.51, 14.73, 9.51], [2.71, 13.87, 10.84], [2.15, 0.01, 10.84], [3.68, 12.41, 11.25], [1.18, 15.18, 11.25], [4.52, 16.06, 12.05], [0.35, 13.29, 12.05], [2.79, 12.23, 13.14], [2.08, 15.0, 13.14], [3.61, 15.89, 13.96], [1.26, 13.12, 13.96], [4.59, 14.43, 14.34], [0.28, 11.66, 14.34], [1.95, 13.59, 15.68], [2.92, 16.36, 15.68], [0.28, 15.52, 17.02], [4.59, 12.75, 17.02], [1.26, 14.06, 17.4], [3.61, 11.28, 17.4], [2.08, 12.18, 18.22], [2.79, 14.95, 18.22], [0.35, 13.89, 19.33], [4.52, 11.12, 19.28], [1.21, 12.04, 20.07], [3.73, 14.8, 20.29], [2.15, 16.1, 20.53], [2.69, 13.3, 20.57], [4.32, 15.13, 21.97], [0.44, 12.47, 21.81], [2.12, 11.14, 24.19], [2.5, 13.77, 23.66], [3.67, 15.37, 24.11], [1.0, 12.61, 23.56], [0.09, 13.88, 24.69], [0.23, 0.23, 24.33], [2.44, 1.42, 46.85], [-0.0, 3.24, 46.06], [0.0, 14.56, 46.05], [2.44, 4.1, 44.61], [2.44, 15.53, 44.45], [0.0, 1.22, 43.69], [0.0, 13.7, 42.39], [2.44, 3.0, 41.75], [2.44, -0.15, 41.44], [0.0, 2.31, 40.11], [-0.0, 15.8, 39.8], [2.43, 5.06, 39.16], [2.44, 0.9, 37.86], [0.0, 3.32, 37.22], [0.0, 14.78, 36.91], [2.44, 4.02, 35.58], [2.44, 15.47, 35.27], [0.0, 1.26, 34.63], [0.0, 13.73, 33.32], [2.44, 3.0, 32.69], [2.44, -0.15, 32.38], [0.0, 2.31, 31.05], [-0.0, 15.8, 30.74], [2.4, 5.02, 30.0], [2.31, 0.93, 28.97], [4.94, 3.43, 28.29], [0.17, 14.7, 27.7], [1.57, 4.3, 25.75], [2.61, 15.63, 26.36], [4.05, 1.64, 25.97], [2.44, 9.74, 46.85], [-0.0, 11.55, 46.06], [0.0, 6.25, 46.05], [2.44, 12.42, 44.61], [2.44, 7.21, 44.45], [0.0, 9.53, 43.69], [0.0, 5.39, 42.39], [2.44, 11.32, 41.75], [2.44, 8.17, 41.44], [0.0, 10.62, 40.11], [-0.0, 7.48, 39.8], [2.43, 13.38, 39.16], [2.44, 9.22, 37.86], [0.0, 11.64, 37.22], [0.0, 6.47, 36.91], [2.44, 12.33, 35.58], [2.44, 7.16, 35.27], [0.0, 9.57, 34.63], [0.0, 5.42, 33.32], [2.44, 11.32, 32.69], [2.44, 8.17, 32.38], [0.0, 10.62, 31.05], [-0.0, 7.48, 30.74], [2.48, 13.34, 29.99], [2.55, 9.25, 28.96], [-0.07, 11.75, 28.29], [4.7, 6.39, 27.72], [3.29, 12.61, 25.76], [2.26, 7.31, 26.36], [0.82, 9.95, 25.97]], "largest_force_eV_per_A": 0.028}, "notes_on_the_results": {"warnings": ["Alone, the slab of Nb₂O₅ has states deep in its gap, as a face that isn't fully reconstructed does. Its bare levels, the dipole and the work may therefore be far from a real surface's, and so may the line-up where the crystals hardly bond.", "The joined cell has rearranged, moving an atom of O in Nb₂O₅ by 1.3 Å, and another search could end elsewhere."]}, "run_times": ["structure search with the learned potential PET-MAD and D3 (186 atoms): 472 s on 16 vCPUs (AMD EPYC).", "r²SCAN+rVV10 potentials and edges of a bulk crystal in our DFT code, 2 runs (12 to 14 atoms): 6 to 8 s each on 16 vCPUs (AMD EPYC, Intel Xeon).", "HSE06 band edges of a bulk crystal in our DFT code, 2 runs (12 to 14 atoms): 9 to 19 s each on 16 vCPUs (AMD EPYC, Intel Xeon).", "r²SCAN+rVV10 relaxation of a slab in our DFT code, 3 runs (60 to 186 atoms): 58 to 2,035 s each on 16 vCPUs (AMD EPYC, Intel Xeon).", "r²SCAN+rVV10 single point of a slab in our DFT code, 3 runs (60 to 186 atoms): 45 to 762 s each on 16 vCPUs (AMD EPYC, Intel Xeon)."]}